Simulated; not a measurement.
{"material": "Im-3m W(110) on P2₁/c Ba₃As₁₄(011)", "family": "metals on semiconductors and insulators", "design": {"substrate": "Ba3As14", "film": "W", "fit": 1}, "method": "One abrupt interface between two stoichiometric slabs in vacuum, at 0 K, with the film strained to the substrate. Indices are on the axes of each space group's standard setting. Each crystal was relaxed beforehand in r²SCAN+rVV10 in VASP. The learned potential PET-MAD ranked its faces and endings, and with D3 chose the arrangement, and but for magnetic metals and some other magnets set the film's thinning and inner displacements and each slab's far face, which DFT holds as they are. r²SCAN+rVV10 in our DFT code (PAW, 480 eV, dipole correction) relaxed up to 6 Å on each side of the interface, and the same atoms of each slab alone, for up to three pairs of endings. The values are those of the pair with the highest work of separation less the cost of its two cuts, which is the potential's less what the bare slabs gain in DFT. Band edges are those of the unstrained bulk crystals in HSE06, plus any spin–orbit shift from r²SCAN in VASP, lined up by the atoms' potentials in each slab's middle, and followed to the interface along any field there.", "check_against_measurements": {"summary": "The barriers were compared with published measurements on 249 pairs, whatever face was measured and with a pair's two barriers related by its measured gap, and were 0.45 eV off for electrons and 0.53 for holes (root mean square), with the largest misses on wide gaps. Their differences between two substrates under one metal beat predicting none, though for electrons only narrowly without the gaps of over 5 eV, but those between two metals on one substrate didn't: they were 0.44 eV off against 0.38, though 70% of those measured at 0.2 eV or more had the right sign. The works were compared with those of 62 pairs, mostly from liquid drops on ceramics or glass and then raised by 28% (the median by which the solid metals' calculated surface energies exceed their liquids' measured surface tensions), and were 0.76 J/m² too high on average, most of all on nitrides, SiC and diamond, and their differences were worse than predicting none (1.04 against 0.54 J/m²). The dipole is unchecked. Where two metals' barriers were calculated to differ by 0.65 eV or more, the measured difference was typically a third of that, so a ranking of metals is the calculation's, and may not hold in real contacts. The 25 electron barriers that were calculated at 0.6 eV or less, with 1.5 eV or more for holes, were 0.5 eV too low on average. About a fifth of the library was added after this comparison: most of its magnets, ordered alloys and semimetals, every crystal of over 24 atoms, and those with Pr, Nd or a noble gas. Eleven electron barriers with those metals, seven of them Cr's, were then 0.77 eV off, or 0.43 without Cr on BN, which was 2.2 eV too low. Three more were stopped unfinished.", "properties": {"electron barrier": {"bar": "missed, with an error in a change of substrate of 0.63 eV, against a bar of 0.40 and 1.31 for predicting no change", "least_change_taken_as_resolved": "0.65 eV"}, "hole barrier": {"bar": "missed, with an error in a change of substrate of 0.80 eV, against a bar of 0.40 and 1.71 for predicting no change", "least_change_taken_as_resolved": "0.8 eV"}}, "failed": {"a barrier's change between two metals on one substrate": "an error of 0.44 eV, against a bar of 0.40 and 0.38 for predicting no change", "work of separation": "an error in a change of 1.04 J/m², against a bar of 0.45 and 0.54 for predicting no change"}}, "warnings": ["Only those faces of Ba₃As₁₄ that have small cells were tried, so it may have one of lower energy.", "Nothing tests how far the two crystals would react in time, or whether this interface could be grown. Other faces, endings or oxygen contents can give very different values."], "caution": "Some of these results are doubtful; see the notes after them.", "substrate": {"formula": "Ba3As14", "space_group": "P2_1/c", "lattice_lengths_A": [6.878, 13.681, 12.175], "face": "(011)", "cells_in_the_ending": 1, "outer_planes_before_relaxing": "As, BaAs at 1.3 Å, As at 1.7 Å, As at 2.1 Å (the cut goes through a plane of As₃, and leaves it partly filled, with As)", "on_the_relaxed_bare_face": "each element's outermost atom lies at a depth of 0.0 Å for As and 1.7 Å for Ba", "hse06_gap_eV": 1.76, "r2scan_rvv10_gap_without_spin_orbit_coupling_eV": 1.4, "spin_orbit_coupling_included": true, "bare_ionisation_energy_eV": 5.03, "bare_electron_affinity_eV": 3.27}, "film": {"formula": "W", "space_group": "Im-3m", "lattice_lengths_A": [3.159, 3.159, 3.159], "face": "(110)", "cells_in_the_ending": 1, "outer_planes_before_relaxing": "W, W at 2.2 Å", "note": "The lattice lengths are the unstrained crystal's, and the bare levels the strained film's.", "bare_work_function_eV": 4.92}, "fit": "16 cells of W(110) on 1 of Ba₃As₁₄(011), with [3-31] along [100], in 116.8 Å² and 198 atoms; the film is strained by +4.6% and −1.0% in the plane and −1.1% along its normal", "values": {"electron_barrier_eV": 1.24, "hole_barrier_eV": 0.51, "work_of_separation_J_per_m2": 2.58, "shortest_distance_across_A": 2.47, "interface_dipole_eV": 0.41}, "standard_errors": {}, "definitions": {"electron_barrier_eV": "The substrate's conduction edge less the Fermi level.", "hole_barrier_eV": "The Fermi level less the substrate's valence edge.", "work_of_separation_J_per_m2": "The energy to part the interface into two relaxed slabs, with the film still strained.", "shortest_distance_across_A": "The shortest distance between an atom of the substrate and one of the film.", "interface_dipole_eV": "How far joining raises the film's levels against the substrate's, from where a common vacuum level puts them."}, "search": ["the learned potential PET-MAD, with D3's dispersion, relaxed 32 placings, and has a work of separation of 2.50 J/m² for this one", "Ba₃As₁₄ ends, before relaxing and in one cell of its face, in As, BaAs at 1.3 Å, As at 1.7 Å, As at 2.1 Å (the cut goes through a plane of As₃, and leaves it partly filled, with As)"], "other_endings": [], "bonding": "shortest distance across 2.47 Å (W–As, the film's atom first); contacts within 1.17 times their covalent radii and 0.7 Å of both atoms' shortest: W–As 21.4 per nm² at 2.47–3.13 Å, W–Ba 0.9 per nm² at 3.65 Å", "structure": {"cell_A": [[6.878, 0.0, 0.0], [-0.032, 16.986, 0.0], [0.0, 0.0, 51.2]], "symbols": "As As Ba As As As As As As Ba As As As As As As Ba Ba As As As As As As Ba As As As As As As As Ba As As Ba As As As As As As As Ba As As As As As As Ba Ba As As As As As As Ba As As As As As As As Ba As As Ba As As As As As As As Ba As As As As As As Ba Ba As As As As As As Ba As As As As As As Ba As As W W W W W W W W W W W W W W W W W W W W W W W W W W W W W W W W W W W W W W W W W W W W W W W W W W W W W W W W W W W W W W W W W W W W W W W W W W W W W W W W W W W W W W W W W W W W W W W W", "substrate_atoms": 102, "positions_from_the_learned_potential_A": [[0.94, 2.5, 6.64], [6.22, 3.96, 7.54], [5.63, 0.56, 8.33], [2.52, 2.47, 8.46], [2.82, 4.84, 8.95], [4.04, 14.01, 9.24], [0.55, 5.48, 9.07], [6.31, 14.52, 9.76], [2.71, 15.9, 10.15], [4.67, 7.22, 10.41], [1.05, 1.83, 10.33], [6.26, 3.52, 10.07], [2.14, 9.66, 10.59], [4.32, 0.29, 11.31], [2.91, 13.7, 11.4], [5.96, 15.64, 11.91], [0.04, 12.0, 11.93], [3.44, 3.44, 12.0], [0.78, 8.17, 11.96], [3.75, 10.27, 12.25], [2.49, 6.64, 12.73], [4.5, 14.1, 13.13], [0.34, 3.55, 13.59], [5.64, 5.34, 13.64], [2.04, 16.48, 13.67], [4.06, 8.2, 13.69], [0.4, 9.34, 14.07], [6.09, 1.53, 14.44], [2.63, 10.1, 14.5], [0.81, 13.6, 14.78], [3.85, 2.16, 15.03], [4.25, 4.53, 15.48], [1.29, 6.47, 15.74], [6.15, 15.04, 15.94], [0.64, 2.86, 16.01], [5.49, 11.43, 16.21], [2.54, 13.37, 16.47], [2.93, 15.74, 16.91], [5.97, 4.3, 17.17], [4.15, 7.8, 17.45], [0.69, 16.37, 17.51], [6.39, 8.56, 17.88], [2.72, 9.7, 18.26], [4.74, 1.42, 18.27], [1.14, 12.56, 18.31], [6.44, 14.35, 18.36], [2.22, 3.76, 18.72], [4.27, 11.23, 19.29], [3.02, 7.59, 19.64], [5.99, 9.69, 20.01], [6.85, 5.97, 20.03], [3.39, 14.46, 20.03], [0.82, 2.24, 20.04], [3.8, 4.34, 20.42], [2.55, 0.7, 20.76], [4.59, 8.18, 21.33], [0.34, 14.57, 21.7], [5.64, 16.36, 21.75], [2.07, 10.52, 21.78], [4.09, 2.24, 21.8], [0.43, 3.37, 22.17], [6.09, 12.55, 22.55], [2.67, 4.13, 22.61], [0.84, 7.63, 22.89], [3.85, 13.18, 23.14], [4.25, 15.55, 23.59], [1.32, 0.5, 23.85], [6.18, 9.08, 24.05], [0.64, 13.88, 24.12], [5.53, 5.47, 24.31], [2.57, 7.4, 24.58], [2.96, 9.77, 25.02], [5.97, 15.32, 25.28], [4.18, 1.83, 25.56], [0.73, 10.41, 25.62], [6.42, 2.59, 25.99], [2.75, 3.73, 26.36], [4.74, 12.44, 26.38], [1.17, 6.59, 26.41], [6.47, 8.38, 26.47], [2.42, 15.16, 26.57], [4.23, 5.36, 27.37], [3.13, 1.73, 27.84], [6.07, 3.88, 28.04], [0.1, 16.93, 28.28], [2.54, 8.69, 28.62], [0.86, 13.56, 27.42], [3.73, 15.62, 28.53], [2.34, 12.0, 28.49], [4.86, 2.29, 29.41], [5.9, 9.52, 29.44], [3.87, 13.47, 29.57], [2.51, 4.48, 30.24], [2.97, 13.88, 31.91], [0.37, 16.22, 31.61], [5.7, 7.1, 29.4], [3.75, 0.17, 31.79], [5.39, 6.39, 31.75], [2.2, 10.63, 31.79], [0.06, 12.84, 30.54], [1.77, 7.33, 31.65], [5.71, 9.82, 31.8], [0.25, 12.83, 44.56], [6.7, 11.24, 42.44], [0.25, 12.83, 40.24], [6.7, 11.24, 38.03], [0.27, 12.84, 35.84], [6.73, 11.25, 33.63], [2.83, 13.89, 44.56], [2.4, 12.3, 42.44], [2.83, 13.89, 40.24], [2.41, 12.29, 38.03], [2.82, 13.91, 35.88], [2.39, 12.29, 33.72], [5.4, 14.95, 44.56], [4.98, 13.36, 42.44], [5.41, 14.95, 40.24], [4.99, 13.36, 38.03], [5.42, 14.95, 35.81], [5.02, 13.37, 33.69], [1.1, 16.02, 44.56], [0.68, 14.42, 42.44], [1.11, 16.01, 40.24], [0.68, 14.43, 38.03], [1.1, 16.03, 35.77], [0.69, 14.46, 33.57], [3.71, 0.09, 44.56], [3.26, 15.48, 42.44], [3.72, 0.09, 40.24], [3.26, 15.49, 38.03], [3.72, 0.13, 35.85], [3.3, 15.53, 33.72], [6.29, 1.15, 44.56], [5.83, 16.54, 42.44], [6.29, 1.15, 40.24], [5.84, 16.55, 38.02], [6.32, 1.17, 35.8], [5.78, 16.61, 33.58], [1.99, 2.21, 44.56], [1.56, 0.62, 42.44], [1.99, 2.21, 40.24], [1.56, 0.62, 38.02], [2.0, 2.22, 35.83], [1.59, 0.63, 33.53], [4.57, 3.28, 44.56], [4.14, 1.68, 42.44], [4.57, 3.28, 40.24], [4.15, 1.68, 38.03], [4.57, 3.28, 35.87], [4.15, 1.77, 33.68], [0.27, 4.34, 44.56], [6.72, 2.74, 42.44], [0.27, 4.34, 40.24], [6.73, 2.74, 38.03], [0.25, 4.32, 35.82], [6.75, 2.74, 33.68], [2.84, 5.4, 44.56], [2.42, 3.8, 42.44], [2.85, 5.4, 40.24], [2.41, 3.81, 38.03], [2.83, 5.39, 35.81], [2.39, 3.79, 33.71], [5.42, 6.46, 44.56], [5.0, 4.87, 42.44], [5.42, 6.46, 40.24], [4.99, 4.87, 38.03], [5.42, 6.43, 35.82], [4.97, 4.77, 33.65], [1.12, 7.52, 44.56], [0.69, 5.93, 42.44], [1.12, 7.52, 40.24], [0.69, 5.93, 38.02], [1.11, 7.47, 35.8], [0.68, 5.89, 33.54], [3.7, 8.58, 44.56], [3.27, 6.99, 42.44], [3.7, 8.58, 40.24], [3.27, 6.99, 38.02], [3.69, 8.56, 35.82], [3.31, 6.92, 33.6], [6.27, 9.65, 44.56], [5.85, 8.05, 42.44], [6.28, 9.64, 40.24], [5.85, 8.05, 38.02], [6.28, 9.66, 35.82], [5.82, 8.04, 33.63], [1.97, 10.71, 44.56], [1.55, 9.11, 42.44], [1.98, 10.71, 40.24], [1.54, 9.1, 38.03], [1.96, 10.68, 35.87], [1.53, 9.02, 33.61], [4.55, 11.77, 44.56], [4.13, 10.17, 42.44], [4.55, 11.77, 40.24], [4.13, 10.17, 38.02], [4.56, 11.78, 35.82], [4.05, 10.17, 33.66]], "relaxed_positions_A": [[0.94, 2.5, 6.64], [6.22, 3.96, 7.54], [5.63, 0.56, 8.33], [2.52, 2.47, 8.46], [2.82, 4.84, 8.95], [4.04, 14.01, 9.24], [0.55, 5.48, 9.07], [6.31, 14.52, 9.76], [2.71, 15.9, 10.15], [4.67, 7.22, 10.41], [1.05, 1.83, 10.33], [6.26, 3.52, 10.07], [2.14, 9.66, 10.59], [4.32, 0.29, 11.31], [2.91, 13.7, 11.4], [5.96, 15.64, 11.91], [0.04, 12.0, 11.93], [3.44, 3.44, 12.0], [0.78, 8.17, 11.96], [3.75, 10.27, 12.25], [2.49, 6.64, 12.73], [4.5, 14.1, 13.13], [0.34, 3.55, 13.59], [5.64, 5.34, 13.64], [2.04, 16.48, 13.67], [4.06, 8.2, 13.69], [0.4, 9.34, 14.07], [6.09, 1.53, 14.44], [2.63, 10.1, 14.5], [0.81, 13.6, 14.78], [3.85, 2.16, 15.03], [4.25, 4.53, 15.48], [1.29, 6.47, 15.74], [6.15, 15.04, 15.94], [0.64, 2.86, 16.01], [5.49, 11.43, 16.21], [2.54, 13.37, 16.47], [2.93, 15.74, 16.91], [5.97, 4.3, 17.17], [4.15, 7.8, 17.45], [0.69, 16.37, 17.51], [6.39, 8.56, 17.88], [2.72, 9.7, 18.26], [4.74, 1.42, 18.27], [1.14, 12.56, 18.31], [6.44, 14.35, 18.36], [2.22, 3.76, 18.72], [4.27, 11.23, 19.29], [3.02, 7.59, 19.64], [5.99, 9.69, 20.01], [6.85, 5.97, 20.03], [3.39, 14.46, 20.03], [0.82, 2.24, 20.04], [3.8, 4.34, 20.42], [2.55, 0.7, 20.76], [4.59, 8.18, 21.33], [0.34, 14.57, 21.7], [5.64, 16.36, 21.75], [2.07, 10.52, 21.78], [4.09, 2.24, 21.8], [0.43, 3.37, 22.17], [6.09, 12.55, 22.55], [2.67, 4.13, 22.61], [0.84, 7.63, 22.89], [3.85, 13.18, 23.14], [4.25, 15.55, 23.59], [1.32, 0.5, 23.85], [6.18, 9.08, 24.05], [0.64, 13.88, 24.12], [5.53, 5.47, 24.31], [2.57, 7.4, 24.58], [2.96, 9.77, 25.02], [5.97, 15.32, 25.28], [4.18, 1.83, 25.56], [0.73, 10.41, 25.62], [6.42, 2.59, 25.99], [2.75, 3.73, 26.36], [4.74, 12.44, 26.38], [1.17, 6.59, 26.41], [6.47, 8.38, 26.47], [2.46, 15.16, 26.64], [4.24, 5.39, 27.39], [3.14, 1.71, 27.84], [6.08, 3.87, 28.04], [0.04, 16.94, 28.22], [2.6, 8.65, 28.57], [0.87, 13.55, 27.39], [3.84, 15.44, 28.58], [2.29, 11.91, 28.41], [4.87, 2.3, 29.42], [5.89, 9.5, 29.4], [3.81, 13.3, 29.61], [2.42, 4.42, 30.15], [2.97, 13.87, 31.9], [0.43, 16.18, 31.67], [5.85, 7.09, 29.41], [3.83, 0.19, 31.78], [5.32, 6.39, 31.78], [2.25, 10.62, 31.78], [0.06, 12.8, 30.48], [1.74, 7.32, 31.68], [5.72, 9.77, 31.81], [0.24, 12.82, 44.59], [6.69, 11.23, 42.47], [0.24, 12.82, 40.26], [6.68, 11.23, 38.05], [0.25, 12.83, 35.86], [6.69, 11.24, 33.65], [2.81, 13.88, 44.59], [2.39, 12.29, 42.47], [2.82, 13.88, 40.26], [2.39, 12.29, 38.05], [2.81, 13.9, 35.88], [2.37, 12.26, 33.72], [5.39, 14.94, 44.59], [4.97, 13.35, 42.47], [5.39, 14.94, 40.26], [4.97, 13.35, 38.05], [5.4, 14.95, 35.83], [4.99, 13.37, 33.71], [1.09, 16.01, 44.59], [0.66, 14.41, 42.47], [1.09, 16.0, 40.26], [0.66, 14.41, 38.05], [1.09, 16.02, 35.79], [0.65, 14.44, 33.6], [3.7, 0.08, 44.59], [3.24, 15.47, 42.47], [3.7, 0.08, 40.26], [3.24, 15.47, 38.05], [3.71, 0.13, 35.86], [3.28, 15.53, 33.7], [6.28, 1.14, 44.59], [5.82, 16.53, 42.47], [6.28, 1.14, 40.26], [5.82, 16.53, 38.04], [6.3, 1.16, 35.83], [5.79, 16.62, 33.6], [1.98, 2.2, 44.59], [1.55, 0.61, 42.47], [1.98, 2.2, 40.26], [1.55, 0.61, 38.05], [1.98, 2.21, 35.85], [1.58, 0.67, 33.55], [4.55, 3.27, 44.59], [4.13, 1.67, 42.47], [4.56, 3.26, 40.26], [4.13, 1.67, 38.06], [4.56, 3.27, 35.89], [4.15, 1.76, 33.7], [0.25, 4.33, 44.59], [6.71, 2.73, 42.47], [0.25, 4.33, 40.26], [6.71, 2.73, 38.06], [0.24, 4.3, 35.85], [6.74, 2.75, 33.71], [2.83, 5.39, 44.59], [2.4, 3.79, 42.47], [2.83, 5.39, 40.26], [2.4, 3.8, 38.06], [2.81, 5.37, 35.84], [2.38, 3.78, 33.74], [5.41, 6.45, 44.59], [4.98, 4.86, 42.47], [5.41, 6.45, 40.26], [4.98, 4.86, 38.06], [5.41, 6.42, 35.84], [4.96, 4.77, 33.69], [1.11, 7.51, 44.59], [0.68, 5.92, 42.47], [1.11, 7.51, 40.26], [0.68, 5.93, 38.05], [1.09, 7.47, 35.81], [0.67, 5.86, 33.55], [3.68, 8.57, 44.59], [3.26, 6.98, 42.47], [3.69, 8.57, 40.26], [3.26, 6.99, 38.04], [3.68, 8.55, 35.83], [3.28, 6.9, 33.63], [6.26, 9.64, 44.59], [5.84, 8.04, 42.47], [6.26, 9.63, 40.26], [5.84, 8.04, 38.05], [6.27, 9.64, 35.84], [5.8, 8.04, 33.64], [1.96, 10.7, 44.59], [1.53, 9.1, 42.47], [1.96, 10.7, 40.26], [1.54, 9.1, 38.05], [1.95, 10.68, 35.88], [1.53, 9.02, 33.62], [4.54, 11.76, 44.59], [4.11, 10.16, 42.47], [4.54, 11.76, 40.26], [4.11, 10.16, 38.05], [4.55, 11.77, 35.84], [4.05, 10.16, 33.68]], "largest_force_eV_per_A": 0.044}, "notes_on_the_results": {"known_limit": "Against measurements of liquid metals on crystals with a gap, this method's works of separation did worse than predicting no change. They are those of ideal, clean faces, and can be many times the measured ones, above all on diamond, SiC and nitrides. ", "warnings": ["Ba₃As₁₄'s bare levels, and so the dipole, are those of its partly filled plane, and may be far from a real surface's. So may the line-up, where the crystals hardly bond.", "The joined cell has rearranged, moving an atom of As in Ba₃As₁₄ by 3.5 Å, and another search could end elsewhere.", "The crystals have begun to react or mix, and the values include that. These atoms have lost at least half of their shortest bonds to their own crystal, and are bonded to the other: 7 As of Ba₃As₁₄ (from As to W)."]}, "run_times": ["structure search with the learned potential PET-MAD and D3 (198 atoms): 442 s on 16 vCPUs (AMD EPYC).", "r²SCAN+rVV10 potentials and edges of a bulk crystal in our DFT code (34 atoms): 16 s on 16 vCPUs (AMD EPYC).", "HSE06 band edges of a bulk crystal in our DFT code (34 atoms): 66 s on 60 vCPUs (Intel Xeon).", "r²SCAN+rVV10 relaxation of a slab in our DFT code, 3 runs (96 to 198 atoms): 106 to 952 s each on 16 vCPUs (AMD EPYC, Intel Xeon).", "r²SCAN+rVV10 single point of a slab in our DFT code (198 atoms): 420 s on 60 vCPUs (Intel Xeon).", "r²SCAN+rVV10 single point of a slab in our DFT code, 2 runs (96 to 102 atoms): 167 to 300 s each on 16 vCPUs (Intel Xeon)."]}